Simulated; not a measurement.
{"formula": "Fr2RbAsF6", "space_group": "Fm-3m", "property": "effective masses", "method": {"name": "r²SCAN without spin–orbit coupling or phonons, as the bare bands' conductivity masses, averaged over each edge's carriers at 300 K", "program": "The DFT code and BoltzTraP2 26.3.1", "known_error": "In our tests against HSE06 with spin–orbit coupling, r²SCAN's mean masses were 8% off for the electrons of 12 semiconductors and 13% off for the holes of nine, which were mostly too light."}, "notes": ["The distance to the next band is the least at one k-point, among the states within 0.1 eV of the edge.", "Coordinates of k are in the reciprocal axes of the conventional cell.", "The remaining notes are on the crystal's structure and ground state.", "Nearly all the compounds of Fr from which the hull is built are copies of like elements' compounds, so a missing competing phase is likelier than usual.", "The gap of a halide in r²SCAN is typically 25 to 35% too narrow, by our tests."], "structure": {"cell": {"a": 9.499}, "sites": [["Fr", "8c", 0.25, 0.25, 0.25], ["Rb", "4a", 0, 0, 0], ["As", "4b", 0.5, 0.5, 0.5], ["F", "24e", 0.283, 0, 0]], "relaxed_in": "r²SCAN", "starting_structure": "a guess, made by putting other elements into another crystal's structure, with its cell estimated from like compounds, by learned potentials and a fit to DFT's volumes"}, "values": {"electron_mass_mₑ": 1.7, "electron_density_of_states_mass_mₑ": 4.4, "effective_density_of_conduction_states_at_300_K_per_cm3": 2.3e+20, "conduction_bottom_at": "near k = (0.44, 0, 0)", "distance_to_the_next_conduction_band_eV": 0.33, "hole_mass_mₑ": 2.8, "hole_density_of_states_mass_mₑ": 5.9, "effective_density_of_valence_states_at_300_K_per_cm3": 3.6e+20, "valence_top_at": "L", "distance_to_the_next_valence_band_eV": 2.77}, "ground_state": {"method": "r²SCAN", "program": "dft", "energy_above_hull_meV_per_atom": 34, "magnetic_order": "none"}, "run_times": {"this_property": ["r²SCAN single point with band energies, 3 runs (10 atoms, 4×4×4 k-mesh): from 7 s (bands at 1 k-point) to 36 s (bands at 92 k-points) on 4 vCPUs (Intel Xeon), summing to 56 s.", "r²SCAN single point with band energies, 3 runs (10 atoms, 4×4×4 k-mesh): from 15 s (bands at 119 k-points) to 31 s (bands at 320 k-points) on 16 vCPUs (Intel Xeon), summing to 70 s.", "BoltzTraP2, band interpolation and Boltzmann transport (10 atoms, 5 bands, 191 irreducible k-points): 5 s on 4 vCPUs (AMD EPYC).", "Together these used 23 vCPU-minutes."]}}